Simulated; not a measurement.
{"formula": "Sr2CeOsO6", "space_group": "P2_1/c", "property": "Bader charges", "method": {"name": "r²SCAN, with Bader's analysis of the density", "program": "our DFT code", "known_error": "In our tests on over 100 crystals, our DFT code's and VASP's mean charges of an element differed by 0.01 e in the median, and by about 0.3 e at most, in perchlorates, where our DFT code's match a calculation with all the electrons."}, "notes": ["A Bader charge is not an oxidation state: in a salt it's usually smaller, and in an alloy it also counts how the atoms share the space.", "Our own script averages the atoms' charges, and gives any maximum of the density on a bond between two like atoms of a non-metal or metalloid to those atoms.", "The values leave out spin–orbit coupling.", "The remaining notes are on the crystal's structure and ground state.", "The ground state's band edges weren't searched for again with spin–orbit coupling, so its gap with that may be too wide. The ground state's two gaps alone don't show whether spin–orbit coupling has inverted the bands.", "The magnetic orders were compared without spin–orbit coupling, which is strong on Os, and can change which is lowest.", "r²SCAN can choose the wrong magnetic order, or give one to a crystal that really has none."], "caution": "The crystal's structure or ground state is in some doubt; see the notes after the results.", "values": {"mean_charges_e": {"Sr": 1.62, "Ce": 2.23, "Os": 2.09, "O": -1.26}, "mean_basin_volumes_Å3": {"Sr": 16.7, "Ce": 15.5, "Os": 11.5, "O": 13.6}}, "structure": {"cell": {"a": 5.833, "b": 5.872, "c": 10.066, "beta": 124.56}, "sites": [["Sr", "4e", 0.2618, 0.0413, 0.7533], ["Ce", "2a", 0, 0, 0], ["Os", "2d", 0.5, 0, 0.5], ["O", "4e", 0.1877, 0.0164, 0.2642], ["O", "4e", 0.2668, 0.6921, 0.0391], ["O", "4e", 0.3454, 0.221, 0.0401]], "relaxed_in": "r²SCAN", "starting_structure": "a guess, made by putting other elements into another crystal's structure, and relaxing or resizing it with learned potentials"}, "ground_state": {"method": "r²SCAN", "program": "our DFT code", "energy_above_hull_meV_per_atom": 52, "magnetic_order": "antiferromagnetic", "kind_of_order_is_decided_in_this_method": false}, "notes_on_the_results": {"notes": ["The remaining notes are on the crystal's structure and ground state.", "Without a U, the gap in r²SCAN of a compound with moments on an open d shell can be several times too narrow."]}, "run_times": {"this_property": ["Our DFT code, r²SCAN single point with Bader charges (40 atoms, 150 k-points, spin-polarised): 4.9 min on 16 vCPUs (Intel Xeon)."]}}